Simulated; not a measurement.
{"reaction": "Al(C2H5)(OH)2 + H2O → Al(OH)3 + C2H6", "what": "Protolysis in the gas: the OH of H2O takes the place of C2H5 on Al, and that leaves with its H.", "about": "One reaction of two uncharged molecules in the gas. The first is a precursor for atomic layer or chemical vapour deposition, a fragment of one or the product of its earlier exchanges, and the other a co-reactant, etchant, by-product or radical that it may meet. Such reactions run where doses overlap, and are only analogues of those on a surface. The reaction was listed by rule, so the same pair may react faster in another way, and its molecules may never have been made. Each is taken as a monomer, though some, such as BH3 and many of Al's, dimerise. Formulas show which atoms are joined, and no multiple bonds.", "method": {"program": "PySCF 2.15.1, in Gaussian basis sets with density fitting. Elements beyond Kr have scalar-relativistic core potentials, and lighter ones no relativity.", "search": "The learned potential OrbMol-v2 searched each molecule's shapes, conformers and spins. It sought the path from random guesses with the bonds half made, and by drawing the free molecules together, and followed each saddle down on both sides. Isomers of one complex are taken to interconvert freely.", "structures": "The lowest few forms of each molecule and the lowest path's saddles were relaxed in ωB97X-D3(BJ), in def2-TZVP with def2-SVP on C and H. So were that path's intermediates, and the reactants' complex and the deepest one where the potential binds them by over 34 kJ/mol, in one whole spin. That functional also gave the harmonic vibrations (by finite differences), the dipoles, the Mayer bond orders and the Hirshfeld charges, whose free atoms are spherical, spin-restricted Hartree–Fock ones.", "energies": "Single points on those structures in def2-TZVPD, with no counterpoise correction. ωB97M-V is the main method, and each molecule has the spin that is lowest in it. Open shells are unrestricted, and so is a singlet saddle, pair's complex or molecule with a partly filled d shell, where ωB97X-D3(BJ) finds that lower. Those states were tested for stability only in that functional, from which the others start. The d⁰ molecules of Cr, Ru and Os were tested too, unless a doubt says otherwise, but are taken as open shells only where all four functionals prefer that by 8 kJ/mol or more, since exact exchange favours it. Other singlet molecules are restricted and untested. r²SCAN has no exact exchange, and usually puts barriers too low. Spin–orbit coupling is left out, but for the levels of free O, OH and halogen atoms, which are from separate first-order PBE0 runs in our DFT code.", "CCSD(T)": "On restricted Hartree–Fock orbitals with a frozen core, in def2-TZVPP, plus MP2's change on going to def2-QZVPP. It isn't extrapolated to a complete basis. Transition metals' outer s and p shells, and the d shells of Ga to Br and In to I, are correlated in these valence bases with no counterpoise correction, which overbinds their saddles and complexes (by up to 26 kJ/mol, or 39%, in a few tests in MP2).", "thermal_terms": "Ideal gases at 1 bar, of rigid rotors with unscaled harmonic vibrations, each in one conformer. The entropy of modes under about 100 cm⁻¹ is damped by Grimme's formula. All the methods share these terms.", "rates": "Transition-state theory from the free reactants over each saddle, with Eckart's tunnelling. That is in series with their meeting, as hard spheres 5 Å across, and with the products' parting, by detailed balance with such a meeting (or for a single product, with its falling apart at kT/h). They're forward rates, in the limit of high pressure, with any complex in a steady state. An error of 10 kJ/mol changes one eightfold at 300 °C. The shared entropies' error can be tenfold too, and isn't in the spread."}, "known_errors": ["Against measurements on small molecules, ωB97M-V missed three of our five marks. Its reaction enthalpies are off by 7 kJ/mol on average (8%) in 27 cases with no transition metal, which passed, and by 20 (24%) in 14 with one, which missed. Its 16 rates of abstraction are off threefold on average, which passed. Its 12 other rates are off twentyfold, and their changes between like cases by 106%, which missed. The worst are its only two of transition metals: Ti(NMe2)4 with NH3 is ten million times too slow, for no known reason, and Fe(CO)4 with H2, which changes spin, 20,000 times too fast. Its 20 activation energies are off by 7 kJ/mol (42%), which missed. In that order CCSD(T), which lacks that Ti case, is off by 6%, 16%, elevenfold, eightfold and 21%. Four more cases have no calculated rate. Nearly all the rates are of silanes and germanes, and none is of Mo, W, Ru, Rh or Ir, nor of an exchange between centres, a silylation, an addition to an oxo or a transfer of O.", "In 47 random cases with a rate, most of them small, a separate search from other random starts gave one over ten times higher in 1 (2%), by 300,000 times, and over ten times lower in 2.", "DFT refines only the potential's lowest saddle for a stage, unless that fails. "], "molecules": {"Al(C2H5)(OH)2": {"spin": "singlet", "reacting_bonds": ["Al–C 1.94 Å, order 1.05"], "charges_e": ["Al +0.65"], "dipole_D": 1.42, "symmetry_number": 1}, "H2O": {"spin": "singlet", "reacting_bonds": ["H–O 0.96 Å, order 1.00"], "dipole_D": 2.05, "symmetry_number": 2}, "Al(OH)3": {"spin": "singlet", "reacting_bonds": ["Al–O 1.69 Å, order 1.23"], "charges_e": ["Al +0.72"], "dipole_D": 0.0, "symmetry_number": 3}, "C2H6": {"spin": "singlet", "reacting_bonds": ["H–C 1.10 Å, order 0.98"], "dipole_D": 0.0, "symmetry_number": 6}}, "reaction_enthalpy_at_298_K_kJ_mol": {"ωB97M-V": -138.8, "PW6B95-D3(BJ)": -141.2, "PBE0-D3(BJ)": -133.5, "r²SCAN-D4": -144.0, "CCSD(T)": -142.6, "range": "10.5 kJ/mol, 7% of their mean size", "signs": "agree"}, "of_which_zero_point_kJ_mol": 6.5, "reaction_entropy_at_298_K_J_mol_K": -13.8, "ωB97M-V_reaction_free_energy_at_1_bar_kJ_mol": {"100 °C": -134.1, "200 °C": -133.2, "300 °C": -132.2, "400 °C": -131.3}, "paths": [{"whole_spin": "singlet", "tries": 208, "path": "The lowest found. A lower one may exist.", "stages": [{"saddle_between": "the reactants' complex and the products' complex, by descents on the potential, whose saddle is like this one", "imaginary_mode_cm-1": "1235i", "enthalpy_over_the_free_reactants_at_298_K_kJ_mol": {"ωB97M-V": -5.1, "PW6B95-D3(BJ)": -5.1, "PBE0-D3(BJ)": -14.1, "r²SCAN-D4": -25.0, "CCSD(T)": -2.4, "range": "22.6 kJ/mol, 219% of their mean size", "signs": "agree"}, "of_which_zero_point_kJ_mol": -0.7, "entropy_at_298_K_J_mol_K": -147.9, "parting": ["Al–C 2.10 Å, order 0.68", "H–O 1.18 Å, order 0.53"], "forming": ["Al–O 1.87 Å, order 0.66", "H–C 1.51 Å, order 0.32"], "other_bonds_between_the_two": ["Al–H 1.79 Å, order 0.14"], "charge_on_the_first_reactants_atoms_e": -0.05, "structure_Å": "Al 0.00 0.00 0.00; C -1.27 1.21 1.15; H -1.45 1.09 2.23; H -0.42 1.93 1.12; C -2.49 1.84 0.45; H -3.37 1.19 0.52; H -2.76 2.82 0.88; H -2.28 1.99 -0.62; O 1.60 -0.14 0.56; H 1.86 -0.49 1.41; O -0.27 0.34 -1.65; H 0.45 0.44 -2.27; O -1.17 -1.35 0.58; H -1.79 -1.70 -0.08; H -1.48 -0.28 0.97"}], "lowest_complexes_found": [{"what": "the reactants' complex", "enthalpy_over_the_free_reactants_at_298_K_kJ_mol": {"ωB97M-V": -79.0, "PW6B95-D3(BJ)": -77.1, "PBE0-D3(BJ)": -77.6, "r²SCAN-D4": -82.2, "range": "5.1 kJ/mol, 6% of their mean size", "signs": "agree"}, "entropy_at_298_K_J_mol_K": -125.3, "parting": ["Al–C 1.96 Å, order 1.01", "H–O 0.97 Å, order 0.94"], "forming": ["Al–O 1.99 Å, order 0.51", "H–C 3.83 Å, order 0.00"], "charge_on_the_first_reactants_atoms_e": -0.26}]}], "rates": {"°C": [100, 200, 300, 400], "log10_rate_constant_cm3_per_molecule_and_s": {"ωB97M-V": [-13.4, -13.4, -13.3, -13.2], "PW6B95-D3(BJ)": [-13.4, -13.4, -13.3, -13.2], "PBE0-D3(BJ)": [-12.2, -12.4, -12.5, -12.5], "r²SCAN-D4": [-10.7, -11.2, -11.5, -11.7], "CCSD(T)": [-13.7, -13.6, -13.5, -13.4], "range": [3.0, 2.4, 2.0, 1.7]}, "ωB97M-V_log10_chance_per_collision": [-4.2, -4.2, -4.2, -4.1], "ωB97M-V_limited_at_300_°C_by": "a saddle", "ωB97M-V_tunnelling_factor_at_the_highest_saddle": [1.0, 1.0, 1.0, 1.0]}, "run_times": ["search over shapes, conformers and spins, with the learned potential OrbMol-v2, 4 runs (3 to 12 atoms): 12 to 41 s each on 4 vCPUs (AMD EPYC, Intel Xeon).", "ωB97X-D3(BJ) relaxations and vibrations, and single points in four functionals, in PySCF (12 atoms): 633 s on 8 vCPUs (AMD EPYC).", "ωB97X-D3(BJ) relaxations and vibrations, and single points in four functionals, in PySCF, 3 runs (3 to 8 atoms): 18 to 174 s each on 4 vCPUs (AMD EPYC).", "search for a reaction's path, with the learned potential OrbMol-v2, 2 runs (15 atoms): 215 to 431 s each on 16 vCPUs (AMD EPYC, Intel Xeon).", "ωB97X-D3(BJ) saddle search and vibrations, and single points in four functionals, in PySCF (15 atoms): 314 s on 8 vCPUs (AMD EPYC).", "ωB97X-D3(BJ) relaxation of a complex, its vibrations, and single points in four functionals, in PySCF (15 atoms): 492 s on 8 vCPUs (Intel Xeon).", "CCSD(T) in a triple-zeta basis, and MP2 in that and a quadruple-zeta one, in PySCF (15 atoms): 864 s on 16 vCPUs (AMD EPYC).", "CCSD(T) in a triple-zeta basis, and MP2 in that and a quadruple-zeta one, in PySCF (12 atoms): 1,043 s on 8 vCPUs (AMD EPYC).", "CCSD(T) in a triple-zeta basis, and MP2 in that and a quadruple-zeta one, in PySCF, 3 runs (3 to 8 atoms): 5 to 136 s each on 4 vCPUs (AMD EPYC, Intel Xeon)."]}